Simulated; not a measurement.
{"formula": "Ba3In2OsO9", "space_group": "Immm", "property": "orbital make-up of the electronic states", "method": {"name": "r²SCAN, with Löwdin's projections of the states", "program": "our DFT code", "known_error": "In our tests on 61 crystals, our DFT code and VASP agreed within 0.05 eV on a centre and 1 point on a share nine times in ten, but another choice of orbitals often changes a share by 10 to 60% of itself, and typically moves a centre by 0.1 eV, or by 0.3 for an early metal's d and 0.7 for a metal's p."}, "notes": ["Our DFT code projects the states on free atoms' orbitals, made orthogonal by Löwdin's method, and our own script averages over energy, so counts and shares are approximate.", "A shell's centre is the mean energy of the middle 80% of its filled states, over all its element's atoms, and its marks are the means around their 10% and 90% points. Its count includes its share of the bonds, so a formally empty shell has one too.", "What a shell has below the lowest energy that is counted, as in the 2s bands of N, O and F, is left out, so its count can be short.", "Energies are from the Fermi level, and states are counted down to −12 eV, or −17 for Ba 5p and In 5s. A shell may have gaps between its marks, so its centre is a mean and needn't be a level. Weight in a distant band can pull a mark far out, and the centre too.", "Densities of states are of both spins, and are converged to about 5%, except beside narrow peaks and in dips. Those at the Fermi level are averaged over about 0.1 eV, so beside a steep edge they take in its tail.", "The rest of the states lies in shells that aren't named, such as most elements' outer s, or in no orbital, as between the atoms. Most metals' empty p shells aren't projected on, so their neighbours' counts and shares take in part of that weight.", "The empty d shell of Ba is projected on for the shares, and not for the counts.", "The d shell of Ba is wide enough to take in part of the neighbours' states, so its weight at the Fermi level can be too high.", "These states are calculated without spin–orbit coupling, which would split Ba 5p, In 5p and Os 5d.", "The remaining notes are on the crystal's structure and ground state.", "Without a U, r²SCAN can turn an insulating oxide or halide with moments into a metal.", "The magnetic orders were compared without spin–orbit coupling, which is strong on Os, and can change which is lowest.", "r²SCAN can give a metal moments that are too large, or that the real one lacks, and can choose the wrong order."], "caution": "The crystal's structure or ground state is in some doubt; see the notes after the results.", "structure": {"cell": {"a": 5.887, "b": 8.304, "c": 17.664}, "sites": [["Ba", "4g", 0, 0.2379, 0], ["Ba", "8l", 0, 0.2561, 0.3379], ["In", "2b", 0, 0.5, 0.5], ["In", "2c", 0.5, 0.5, 0], ["In", "4i", 0, 0, 0.1691], ["Os", "4j", 0.5, 0, 0.3321], ["O", "4h", 0, 0.2419, 0.5], ["O", "8l", 0, 0.2695, 0.1702], ["O", "8m", 0.2498, 0, 0.087], ["O", "8m", 0.2617, 0, 0.2556], ["O", "8m", 0.2684, 0, 0.4087]], "relaxed_in": "r²SCAN", "starting_structure": "a guess, made by putting other elements into another crystal's structure, and relaxing or resizing it with learned potentials"}, "values": {"filled_shells": {"Ba 5p": {"electrons_per_atom": 5.9, "centre_eV": -11.67, "lower_mark_eV": -11.9, "upper_mark_eV": -10.9}, "In 5s": {"electrons_per_atom": 0.5, "centre_eV": -6.35, "lower_mark_eV": -8.1, "upper_mark_eV": -3.4}, "In 5p": {"electrons_per_atom": 0.7, "centre_eV": -4.47, "lower_mark_eV": -8.6, "upper_mark_eV": -2.1}, "Os 5d": {"electrons_per_atom": 5.1, "centre_eV": -5.29, "lower_mark_eV": -7.1, "upper_mark_eV": -0.2}, "O 2p": {"electrons_per_atom": 5.1, "centre_eV": -3.04, "lower_mark_eV": -6.2, "upper_mark_eV": -1.5}}, "states_at_the_fermi_level_per_eV_per_atom": 0.34, "mean_states_per_eV_per_atom_in_ranges_from_the_fermi_level": {"−1.5 to 0 eV": 0.27, "−0.3 to 0 eV": 0.38, "0 to 0.3 eV": 0.22, "0 to 1.5 eV": 0.18}, "shares_at_the_fermi_level_percent": {"O 2p": 49, "Os 5d": 45, "Ba 5d": 3, "In 5p": 1, "the rest": 2}, "states_at_the_fermi_level_per_eV_per_atom_of_its_element": {"Ba 5d": 0.058, "In 5s": 0.001, "In 5p": 0.014, "Os 5d": 2.27, "O 2p": 0.28}}, "ground_state": {"method": "r²SCAN", "program": "our DFT code", "energy_above_hull_meV_per_atom": 0, "magnetic_order": "ferromagnetic", "kind_of_order_is_decided_in_this_method": false}, "notes_on_the_results": {"notes": ["Within 1.5 eV of the Fermi level the density of states, per eV and atom and averaged over about 0.1 eV, is highest (0.92) at the lower end of that range. Unaveraged, it is under 0.002, as in a gap or a very light band, from about +0.27 to +0.77 eV.", "The remaining notes are on the crystal's structure and ground state.", "The magnetic order is undecided, since the lowest states are too close to rank with confidence.", "The gap depends on the order: in r²SCAN and on the same k-points, another state, with opposed spins and no net moment, has a gap of 0.21 eV.", "The ground state's Fermi level lies about 0.3 eV below a gap of about 0.5 eV, with 2 holes between them for every 30 atoms.", "Spin–orbit coupling takes the ground state's density of states at the Fermi level from 0.34 to 0.17 per eV per atom."]}, "run_times": {"this_property": ["Our DFT code, r²SCAN single point with density of states, 2 runs (30 atoms, 7×7×7 k-mesh, 12×12×12 k-mesh for the density of states, spin-polarised): 7.1 to 12 min each on 16 vCPUs (Intel Xeon).", "Of these, the runs added for the analysis of the shells (methods run: r²SCAN) used 1.9 vCPU-hours.", "Of these, the runs added for the analysis of the Fermi level (methods run: r²SCAN) used 3.2 vCPU-hours.", "A calculation may also rest on runs that weren't added for it."]}}